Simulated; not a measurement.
{"material": "P4/nmm PrOBr(001) on P3₁21 BaZnO₂(01-12)", "family": "junctions of semiconductors and insulators", "design": {"substrate": "BaZnO2", "film": "PrOBr", "fit": 1}, "method": "One abrupt interface between two stoichiometric slabs in vacuum, at 0 K, with the film strained to the substrate. Indices are on the axes of each space group's standard setting. Each crystal was relaxed beforehand in r²SCAN+rVV10 in VASP. The learned potential PET-MAD ranked its faces and endings, and with D3 chose the arrangement, and but for magnetic metals and some other magnets set the film's thinning and inner displacements and each slab's far face, which DFT holds as they are. r²SCAN+rVV10 in our DFT code (PAW, 480 eV, dipole correction) relaxed up to 6 Å on each side of the interface, and the same atoms of each slab alone, for up to three pairs of endings. The values are those of the pair with the highest work of separation less the cost of its two cuts, which is the potential's less what the bare slabs gain in DFT. Band edges are those of the unstrained bulk crystals in HSE06, plus any spin–orbit shift from r²SCAN in VASP, lined up by the atoms' potentials in each slab's middle, and followed to the interface along any field there.", "check_against_measurements": {"summary": "The valence offsets were compared with published measurements on 103 pairs, whatever face was measured, and the conduction offsets on 40, many of them derived from measured gaps. They were 0.91 and 0.93 eV off (root mean square). Half of the valence offsets were within 0.38 eV, but 19 missed by over 1 eV, and the worst by 3.9 eV. Sorted afterwards, those with a face that is said to be made neutral by a partly filled plane, or with a warning of a field, did no better than predicting no change, and those with a gap of over 6 eV were about 1.2 eV off. The work and the dipole are unchecked. About a fifth of the library was added after this comparison: most of its magnets, ordered alloys and semimetals, every crystal of over 24 atoms, and those with Pr, Nd or a noble gas.", "properties": {"valence offset": {"bar": "missed, with a mean error in a change of 0.92 eV, against a bar of 0.35 and 1.76 for predicting no change", "least_change_taken_as_resolved": "0.95 eV"}, "conduction offset": {"bar": "missed, with a mean error in a change of 0.70 eV, against a bar of 0.35 and 1.42 for predicting no change", "least_change_taken_as_resolved": "0.95 eV"}}}, "warnings": ["The 4f electrons of Pr are held in the core, as for a trivalent atom, by pslibrary's PAW files with an added f projector that was set by agreement with VASP.", "In real PrOBr, 4f levels can lie inside this gap, which may then be narrower by over 1 eV, with a higher valence edge, and neither code has them.", "Nothing tests how far the two crystals would react in time, or whether this interface could be grown. Other faces, endings or oxygen contents can give very different values."], "caution": "Some of these results are doubtful; see the notes after them.", "substrate": {"formula": "BaZnO2", "space_group": "P3_121", "lattice_lengths_A": [5.863, 5.863, 6.701], "face": "(01-12)", "cells_in_the_ending": 1, "outer_planes_before_relaxing": "O, O at 0.3 Å, Ba₃Zn₂O at 1.2 Å, ZnO at 1.5 Å (the cut goes through a plane of O₂, and leaves it partly filled, with O)", "on_the_relaxed_bare_face": "each element's outermost atom lies at a depth of 0.0 Å for O, 0.8 Å for Ba and 1.1 Å for Zn", "hse06_gap_eV": 3.98, "r2scan_rvv10_gap_without_spin_orbit_coupling_eV": 2.82, "spin_orbit_coupling_included": true, "bare_ionisation_energy_eV": 5.97, "bare_electron_affinity_eV": 1.99}, "film": {"formula": "PrOBr", "space_group": "P4/nmm", "lattice_lengths_A": [4.102, 4.102, 7.367], "face": "(001)", "cells_in_the_ending": 1, "outer_planes_before_relaxing": "Br, Pr at 1.5 Å, O₂ at 2.7 Å", "on_the_relaxed_bare_face": "each element's outermost atom lies at a depth of 0.0 Å for Br, 1.6 Å for Pr and 2.7 Å for O", "note": "The lattice lengths are the unstrained crystal's, and the bare levels the strained film's.", "hse06_gap_eV": 5.38, "r2scan_rvv10_gap_without_spin_orbit_coupling_eV": 4.8, "spin_orbit_coupling_included": true, "bare_ionisation_energy_eV": 7.79, "bare_electron_affinity_eV": 2.41}, "fit": "4 cells of PrOBr(001) on 1 of BaZnO₂(01-12), with [110] along [2-1-10], in 71.3 Å² and 156 atoms; the film is strained by +4.9% and +1.1% in the plane and −3.8% along its normal", "values": {"valence_offset_eV": -0.33, "conduction_offset_eV": 1.07, "work_of_separation_J_per_m2": 0.87, "shortest_distance_across_A": 2.39, "interface_dipole_eV": 1.48, "alignment": "straddling (type I), with the lower conduction edge in BaZnO₂ and the higher valence edge in BaZnO₂"}, "standard_errors": {}, "definitions": {"valence_offset_eV": "The film's valence edge less the substrate's.", "conduction_offset_eV": "The film's conduction edge less the substrate's.", "work_of_separation_J_per_m2": "The energy to part the interface into two relaxed slabs, with the film still strained.", "shortest_distance_across_A": "The shortest distance between an atom of the substrate and one of the film.", "interface_dipole_eV": "How far joining raises the film's levels against the substrate's, from where a common vacuum level puts them."}, "search": ["the learned potential PET-MAD, with D3's dispersion, relaxed 32 placings, and has a work of separation of 0.90 J/m² for this one", "BaZnO₂ ends, before relaxing and in one cell of its face, in O, O at 0.3 Å, Ba₃Zn₂O at 1.2 Å, ZnO at 1.5 Å (the cut goes through a plane of O₂, and leaves it partly filled, with O)", "PrOBr ends, before relaxing and in one cell of its face, in Br, Pr at 1.5 Å, O₂ at 2.7 Å", "the potential has no spin, and was given La in place of Pr"], "other_endings": [], "bonding": "shortest distance across 2.39 Å (Pr–O, the film's atom first); contacts within 1.17 times their covalent radii and 0.7 Å of both atoms' shortest: Pr–O 2.8 per nm² at 2.39–2.53 Å, Br–Zn 1.4 per nm² at 2.65 Å, Br–Ba 5.6 per nm² at 3.19–3.45 Å", "structure": {"cell_A": [[5.863, 0.0, 0.0], [0.0, 12.166, 0.0], [0.0, 0.0, 53.76]], "symbols": "O O Zn O Ba Ba Zn Ba O Zn O O O O Zn O Ba Ba Zn Ba O Zn O O O O Zn O Ba Ba Zn Ba O Zn O O O O Zn O Ba Ba Zn Ba O Zn O O O O Zn O Ba Ba Zn Ba O Zn O O O O Zn O Ba Ba Zn Ba O Zn O O O O Zn O Ba Ba Zn Ba O Zn O O Br Pr O O Pr Br Br Pr O O Pr Br Br Pr O O Pr Br Br Pr O O Pr Br Br Pr O O Pr Br Br Pr O O Pr Br Br Pr O O Pr Br Br Pr O O Pr Br Br Pr O O Pr Br Br Pr O O Pr Br Br Pr O O Pr Br Br Pr O O Pr Br", "substrate_atoms": 84, "positions_from_the_learned_potential_A": [[5.49, 4.65, 6.96], [2.18, 8.6, 7.28], [3.78, 8.88, 8.04], [4.27, 2.1, 8.04], [0.95, 2.71, 7.74], [0.94, 6.5, 7.85], [3.62, 0.43, 8.27], [0.9, 10.53, 8.09], [4.14, 10.84, 8.24], [4.16, 4.15, 8.12], [2.49, 4.56, 8.94], [5.13, 8.23, 9.12], [1.94, 0.64, 9.33], [5.36, 4.19, 9.96], [1.23, 4.69, 10.52], [1.28, 10.14, 10.66], [3.9, 10.46, 10.88], [3.81, 2.37, 10.76], [0.51, 8.39, 10.73], [3.97, 6.27, 10.75], [1.33, 6.69, 10.86], [1.19, 12.14, 10.96], [5.35, 0.36, 11.72], [2.12, 3.97, 12.06], [5.04, 8.65, 12.26], [2.42, 0.03, 12.59], [4.15, 0.46, 13.32], [4.26, 5.89, 13.41], [1.01, 6.25, 13.51], [0.9, 10.25, 13.54], [3.43, 4.17, 13.54], [1.01, 2.09, 13.58], [4.26, 2.44, 13.68], [4.15, 7.88, 13.77], [2.42, 8.31, 14.49], [5.04, 11.86, 14.83], [2.11, 4.41, 15.05], [5.35, 7.96, 15.39], [1.22, 8.39, 16.11], [1.33, 1.66, 16.21], [3.94, 2.01, 16.3], [3.84, 6.01, 16.34], [0.5, 12.1, 16.34], [3.94, 10.02, 16.37], [1.33, 10.37, 16.47], [1.22, 3.64, 16.57], [5.35, 4.07, 17.29], [2.11, 7.62, 17.62], [5.04, 0.17, 17.85], [2.42, 3.72, 18.19], [4.15, 4.15, 18.91], [4.26, 9.59, 19.0], [1.01, 9.94, 19.1], [0.9, 1.78, 19.14], [3.43, 7.86, 19.14], [1.01, 5.78, 19.17], [4.26, 6.14, 19.27], [4.15, 11.57, 19.36], [2.42, 12.0, 20.08], [5.04, 3.38, 20.42], [2.1, 8.08, 20.62], [5.36, 11.64, 20.97], [1.2, 12.07, 21.73], [1.35, 5.32, 21.81], [3.99, 5.74, 21.95], [3.86, 9.63, 21.93], [0.47, 3.64, 21.93], [3.91, 1.57, 21.84], [1.3, 1.92, 22.02], [1.26, 7.29, 22.13], [5.46, 7.77, 22.92], [1.96, 11.45, 23.38], [5.07, 3.82, 23.53], [2.58, 7.37, 23.67], [4.16, 7.84, 24.68], [4.21, 1.21, 24.43], [0.94, 1.59, 24.58], [0.98, 5.51, 24.75], [3.63, 11.62, 24.55], [1.02, 9.33, 24.67], [4.16, 9.85, 24.53], [3.9, 3.14, 24.88], [2.38, 3.6, 25.85], [5.34, 7.15, 26.01], [5.39, 0.83, 46.8], [5.39, 9.96, 45.24], [3.92, 11.48, 44.08], [0.99, 11.48, 44.08], [5.39, 0.83, 42.92], [5.38, 9.95, 41.45], [5.38, 0.83, 39.52], [5.38, 9.96, 38.07], [3.92, 11.47, 36.94], [0.99, 11.47, 36.94], [5.38, 0.83, 35.82], [5.38, 9.95, 34.36], [5.38, 0.83, 32.43], [5.39, 9.88, 31.07], [3.92, 11.49, 29.97], [1.0, 11.5, 29.98], [5.39, 0.77, 28.84], [5.43, 10.21, 27.35], [5.39, 6.91, 46.8], [5.39, 3.88, 45.24], [3.92, 5.39, 44.08], [0.99, 5.39, 44.08], [5.39, 6.92, 42.92], [5.38, 3.87, 41.45], [5.38, 6.91, 39.52], [5.38, 3.87, 38.07], [3.92, 5.39, 36.94], [0.99, 5.39, 36.94], [5.38, 6.91, 35.82], [5.38, 3.87, 34.36], [5.38, 6.91, 32.43], [5.39, 3.96, 30.8], [3.91, 5.37, 29.57], [0.98, 5.36, 29.57], [5.35, 7.02, 28.38], [5.38, 3.51, 27.08], [2.45, 3.87, 46.8], [2.46, 0.84, 45.24], [0.99, 2.35, 44.08], [3.92, 2.35, 44.08], [2.46, 3.88, 42.92], [2.45, 0.83, 41.45], [2.45, 3.87, 39.52], [2.45, 0.83, 38.07], [0.98, 2.35, 36.94], [3.92, 2.35, 36.94], [2.45, 3.87, 35.82], [2.45, 0.83, 34.36], [2.45, 3.87, 32.43], [2.46, 0.91, 31.07], [1.01, 2.35, 29.76], [3.9, 2.35, 29.76], [2.46, 3.8, 28.4], [2.48, 0.39, 27.11], [2.45, 9.95, 46.8], [2.46, 6.92, 45.24], [0.99, 8.44, 44.08], [3.92, 8.43, 44.08], [2.46, 9.96, 42.92], [2.45, 6.91, 41.45], [2.45, 9.95, 39.52], [2.45, 6.91, 38.07], [0.98, 8.43, 36.94], [3.92, 8.43, 36.94], [2.45, 9.95, 35.82], [2.45, 6.91, 34.36], [2.45, 9.95, 32.43], [2.44, 6.81, 30.82], [0.98, 8.43, 29.85], [3.92, 8.43, 29.83], [2.45, 9.98, 28.88], [2.42, 7.32, 27.13]], "relaxed_positions_A": [[5.49, 4.65, 6.96], [2.18, 8.6, 7.28], [3.78, 8.88, 8.04], [4.27, 2.1, 8.04], [0.95, 2.71, 7.74], [0.94, 6.5, 7.85], [3.62, 0.43, 8.27], [0.9, 10.53, 8.09], [4.14, 10.84, 8.24], [4.16, 4.15, 8.12], [2.49, 4.56, 8.94], [5.13, 8.23, 9.12], [1.94, 0.64, 9.33], [5.36, 4.19, 9.96], [1.23, 4.69, 10.52], [1.28, 10.14, 10.66], [3.9, 10.46, 10.88], [3.81, 2.37, 10.76], [0.51, 8.39, 10.73], [3.97, 6.27, 10.75], [1.33, 6.69, 10.86], [1.19, 12.14, 10.96], [5.35, 0.36, 11.72], [2.12, 3.97, 12.06], [5.04, 8.65, 12.26], [2.42, 0.03, 12.59], [4.15, 0.46, 13.32], [4.26, 5.89, 13.41], [1.01, 6.25, 13.51], [0.9, 10.25, 13.54], [3.43, 4.17, 13.54], [1.01, 2.09, 13.58], [4.26, 2.44, 13.68], [4.15, 7.88, 13.77], [2.42, 8.31, 14.49], [5.04, 11.86, 14.83], [2.11, 4.41, 15.05], [5.35, 7.96, 15.39], [1.22, 8.39, 16.11], [1.33, 1.66, 16.21], [3.94, 2.01, 16.3], [3.84, 6.01, 16.34], [0.5, 12.1, 16.34], [3.94, 10.02, 16.37], [1.33, 10.37, 16.47], [1.22, 3.64, 16.57], [5.35, 4.07, 17.29], [2.11, 7.62, 17.62], [5.04, 0.17, 17.85], [2.42, 3.72, 18.19], [4.15, 4.15, 18.91], [4.26, 9.59, 19.0], [1.01, 9.94, 19.1], [0.9, 1.78, 19.14], [3.43, 7.86, 19.14], [1.01, 5.78, 19.17], [4.26, 6.14, 19.27], [4.15, 11.57, 19.36], [2.42, 12.0, 20.08], [5.04, 3.38, 20.42], [2.1, 8.08, 20.61], [5.36, 11.65, 20.97], [1.2, 12.08, 21.72], [1.35, 5.33, 21.8], [3.98, 5.74, 21.95], [3.84, 9.63, 21.94], [0.47, 3.65, 21.93], [3.92, 1.56, 21.85], [1.31, 1.93, 22.01], [1.24, 7.3, 22.13], [5.44, 7.77, 22.92], [1.99, 11.46, 23.37], [5.08, 3.83, 23.53], [2.56, 7.39, 23.67], [4.15, 7.84, 24.69], [4.23, 1.22, 24.43], [0.96, 1.61, 24.57], [0.97, 5.53, 24.76], [3.64, 11.62, 24.56], [1.0, 9.35, 24.66], [4.16, 9.85, 24.52], [3.91, 3.15, 24.9], [2.39, 3.61, 25.88], [5.34, 7.14, 26.01], [5.38, 0.83, 46.73], [5.38, 9.97, 45.16], [3.91, 11.49, 44.0], [0.98, 11.48, 44.01], [5.38, 0.84, 42.84], [5.38, 9.96, 41.38], [5.38, 0.84, 39.44], [5.38, 9.96, 37.99], [3.91, 11.48, 36.86], [0.98, 11.48, 36.87], [5.38, 0.84, 35.74], [5.38, 9.96, 34.29], [5.38, 0.84, 32.36], [5.38, 9.89, 31.03], [3.91, 11.5, 29.96], [0.99, 11.5, 29.97], [5.38, 0.76, 28.85], [5.42, 10.24, 27.36], [5.38, 6.92, 46.73], [5.38, 3.89, 45.16], [3.91, 5.4, 44.0], [0.98, 5.4, 44.01], [5.38, 6.93, 42.84], [5.38, 3.88, 41.38], [5.38, 6.92, 39.44], [5.38, 3.88, 37.99], [3.91, 5.4, 36.86], [0.98, 5.4, 36.87], [5.38, 6.92, 35.74], [5.38, 3.88, 34.29], [5.38, 6.92, 32.36], [5.38, 3.96, 30.73], [3.91, 5.38, 29.51], [0.98, 5.38, 29.5], [5.35, 7.04, 28.4], [5.39, 3.45, 27.08], [2.45, 3.88, 46.73], [2.45, 0.84, 45.16], [0.98, 2.36, 44.0], [3.92, 2.36, 44.01], [2.45, 3.88, 42.84], [2.45, 0.84, 41.38], [2.45, 3.88, 39.44], [2.45, 0.84, 37.99], [0.98, 2.36, 36.86], [3.91, 2.36, 36.87], [2.45, 3.88, 35.74], [2.45, 0.84, 34.29], [2.45, 3.88, 32.36], [2.45, 0.91, 31.02], [1.01, 2.35, 29.73], [3.89, 2.35, 29.73], [2.46, 3.79, 28.4], [2.47, 0.36, 27.11], [2.45, 9.96, 46.73], [2.45, 6.93, 45.16], [0.98, 8.45, 44.0], [3.92, 8.44, 44.01], [2.45, 9.97, 42.84], [2.45, 6.92, 41.38], [2.45, 9.96, 39.44], [2.45, 6.92, 37.99], [0.98, 8.44, 36.86], [3.91, 8.44, 36.87], [2.45, 9.96, 35.74], [2.45, 6.92, 34.29], [2.45, 9.96, 32.36], [2.43, 6.82, 30.76], [0.95, 8.43, 29.82], [3.92, 8.43, 29.81], [2.44, 9.99, 28.89], [2.42, 7.39, 27.12]], "largest_force_eV_per_A": 0.053}, "notes_on_the_results": {"warnings": ["BaZnO₂'s bare levels, and so the dipole, are those of its partly filled plane, and may be far from a real surface's. So may the line-up, where the crystals hardly bond."]}, "run_times": ["structure search with the learned potential PET-MAD and D3 (156 atoms): 254 s on 16 vCPUs (AMD EPYC).", "r²SCAN+rVV10 potentials and edges of a bulk crystal in our DFT code, 2 runs (6 to 12 atoms): 10 to 11 s each on 16 vCPUs (AMD EPYC, Intel Xeon).", "HSE06 band edges of a bulk crystal in our DFT code (12 atoms): 13 s on 16 vCPUs (AMD EPYC).", "HSE06 band edges of a bulk crystal in our DFT code (6 atoms): 23 s on 16 vCPUs (AMD EPYC).", "r²SCAN+rVV10 relaxation of a slab in our DFT code, 3 runs (72 to 156 atoms): 75 to 847 s each on 16 vCPUs (AMD EPYC, Intel Xeon).", "r²SCAN+rVV10 single point of a slab in our DFT code, 3 runs (72 to 156 atoms): 18 to 294 s each on 16 vCPUs (AMD EPYC, Intel Xeon)."]}